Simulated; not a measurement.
{"formula": "Cs2KAt3", "space_group": "P-3m1", "property": "Bader charges", "method": {"name": "r²SCAN+rVV10, with Bader's analysis of the density", "program": "our DFT code", "known_error": "In our tests on over 100 crystals, our DFT code's and VASP's mean charges of an element differed by 0.01 e in the median, and by about 0.3 e at most, in perchlorates, where our DFT code's match a calculation with all the electrons."}, "notes": ["A Bader charge is not an oxidation state: in a salt it's usually smaller, and in an alloy it also counts how the atoms share the space.", "Our own script averages the atoms' charges, and gives any maximum of the density on a bond between two like atoms of a non-metal or metalloid to those atoms.", "The values leave out spin–orbit coupling.", "The remaining notes are on the crystal's structure and ground state.", "Nearly all the compounds of At from which the hull is built are copies of like elements' compounds, so a missing competing phase is likelier than usual.", "Spin–orbit coupling, left out unless a result names it, is strong in At. In our r²SCAN tests it raised four astatides' formation energies by 0.2 eV per At atom, lowered KAtF₄'s by as much, and narrowed the astatides' gaps by up to 0.9 eV.", "The gap in r²SCAN+rVV10 is typically 20 to 30% too narrow, by our tests.", "With spin–orbit coupling a gap in r²SCAN+rVV10 is usually too narrow, so it needn't be nearer the real one than the gap without."], "values": {"mean_charges_e": {"Cs": 0.79, "K": 0.82, "At": -0.8}, "mean_basin_volumes_Å3": {"Cs": 42.8, "K": 24.3, "At": 70.3}}, "structure": {"cell": {"a": 5.352, "c": 13.331}, "sites": [["Cs", "2d", "1/3", "2/3", 0.3224], ["K", "1a", 0, 0, 0], ["At", "1b", 0, 0, 0.5], ["At", "2d", "1/3", "2/3", 0.8557]], "relaxed_in": "r²SCAN+rVV10", "starting_structure": "a guess, made by putting other elements into another crystal's structure, with its cell estimated from like compounds, by learned potentials and a fit to DFT's volumes"}, "ground_state": {"method": "r²SCAN+rVV10", "program": "our DFT code", "energy_above_hull_meV_per_atom": 33, "magnetic_order": "none"}, "notes_on_the_results": {"notes": ["The basins leave out 3% of the cell, where the density is under 0.001 electrons per bohr³."]}, "run_times": {"this_property": ["Our DFT code, r²SCAN+rVV10 single point with Bader charges (6 atoms, 144 k-points): 28 s on 4 vCPUs (Intel Xeon)."]}}